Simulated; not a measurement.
{"property": "segregation of a dopant, solute or vacancy to a planar fault", "host": "ZnSe", "host_structure": "zinc-blende", "fault": "coherent twin boundary on (1 1 1)", "guest": "Sc on a site of Zn, at a charge of +1", "series": ["Guests on sites of Zn at the coherent twin boundary on (1 1 1) in zinc-blende ZnSe"], "definition": "A segregation energy is that of the cell with the guest at a site, less that with it at the reference, 7.8 Å from the fault's middle. A negative one means that the fault binds the guest. The twin is a rotated one, which keeps the crystal's polarity. The cell has a uniform background of opposite charge, and no free carriers. The record is for this charge alone, which needn't be the stable one. The fault is polar: in r²SCAN an electron's potential energy steps by +0.006 eV across it, as the height rises towards the cation face. So a positive guest lies 0.006 eV higher anywhere below the fault, until free carriers screen the step. Its energies are shifted to count from the crystal on the other side, with the repeated cell's own field taken out. Every method takes r²SCAN's step, so they agree more than they otherwise would.", "method": "r²SCAN, with plane waves and PAW, in a fixed periodic cell of 240 sites, in which the faults lie 16 Å apart and the guest 13.9 Å from its images. The learned potential PET-MAD, which knows no charge, relaxed 20 starts, with the guest or its neighbours pushed off each site. r²SCAN relaxed every atom, from each ideal site, shaken and without symmetry. The plane waves faded out smoothly about a cutoff of 450 eV, with Gaussian smearing of 0.01 eV, and energies are taken to zero width. The k-mesh was 2×2×1, shifted off Γ. The DFT code's search for lower electronic states ran on each final structure, and included magnetic ones. HSE06 and PBEsol repeated the main sites as single points on r²SCAN's structures, at 300 and 300 eV. The structures were scaled by 0.994 for PBEsol, which brings the pure host to that functional's own volume. There is no spin–orbit coupling, and no vibration or temperature. Neighbours are listed out to 2.99 Å, or to 1.22 times the nearest one's distance if that is more.", "known_errors": "No segregation energy has been checked against a measurement. Wider or longer cells moved ten guests' energies by 0.003 eV (3%) on average, and at most by 0.019. A search with about three times the starts, and harder shakes, changed one of 32 cases drawn at random by over 0.01 eV: an interstitial H, by 0.08. None of those guests had a lone pair.", "segregation_energy_on_the_site_nearest_the_fault's_middle_eV": {"r2SCAN": -0.02, "HSE06": -0.016, "PBEsol": -0.023}, "agreement": "The methods agree on the sign. They span 0.007, or 36% of their mean size.", "lowest_site_near_the_fault": {"height_ang": 2.05, "segregation_energy_eV": {"r2SCAN": -0.039, "HSE06": -0.036, "PBEsol": -0.04}}, "sites": [{"height_ang": -1.23, "segregation_energy_eV": {"r2SCAN": -0.02, "HSE06": -0.016, "PBEsol": -0.023}, "r2SCAN": {"without_the_guest": {"stacking": "hexagonal", "neighbours_ang": "4 Se at 2.456", "bader_charge_e": 0.84}, "neighbours_ang": "4 Se at 2.564", "move_off_the_site_ang": 0.01, "bader_charge_e": 1.78, "gap_on_a_mesh_that_misses_the_band_edges_eV": 2.12}}, {"height_ang": 2.05, "segregation_energy_eV": {"r2SCAN": -0.039, "HSE06": -0.036, "PBEsol": -0.04}, "r2SCAN": {"without_the_guest": {"stacking": "cubic", "neighbours_ang": "4 Se at 2.454", "bader_charge_e": 0.84}, "neighbours_ang": "3 Se at 2.564, 1 Se at 2.574", "move_off_the_site_ang": 0.06, "bader_charge_e": 1.78, "gap_on_a_mesh_that_misses_the_band_edges_eV": 2.1}}, {"height_ang": -4.51, "segregation_energy_eV": {"r2SCAN": 0.003}, "r2SCAN": {"without_the_guest": {"stacking": "cubic", "neighbours_ang": "4 Se at 2.454", "bader_charge_e": 0.84}, "neighbours_ang": "4 Se at 2.563", "move_off_the_site_ang": 0.0, "bader_charge_e": 1.78, "gap_on_a_mesh_that_misses_the_band_edges_eV": 2.11}}, {"height_ang": 5.32, "segregation_energy_eV": {"r2SCAN": 0.0}, "r2SCAN": {"without_the_guest": {"stacking": "cubic", "neighbours_ang": "4 Se at 2.454", "bader_charge_e": 0.84}, "neighbours_ang": "4 Se at 2.564", "move_off_the_site_ang": 0.0, "bader_charge_e": 1.78, "gap_on_a_mesh_that_misses_the_band_edges_eV": 2.1}}, {"height_ang": -7.78, "role": "the reference", "stands_at_eV": 0.006, "r2SCAN": {"without_the_guest": {"stacking": "cubic", "neighbours_ang": "4 Se at 2.454", "bader_charge_e": 0.84}, "neighbours_ang": "4 Se at 2.563", "move_off_the_site_ang": 0.0, "bader_charge_e": 1.78, "gap_on_a_mesh_that_misses_the_band_edges_eV": 2.11}}], "clean_fault_r2SCAN": {"energy_mJ_per_m2": 9.2, "expansion_along_the_normal_ang": 0.012, "volume_for_each_site_ang3": 22.76}, "perfect_crystal_r2SCAN": {"space_group": "F-43m (216)", "unstrained_cell_to_which_the_indices_refer": {"a_ang": 5.667, "b_ang": 5.667, "c_ang": 5.667, "alpha": 90.0, "beta": 90.0, "gamma": 90.0}, "bulk_modulus_at_fixed_shape_and_sites_GPa": 65, "unstrained_gap_eV": 1.88}, "structures_r2SCAN": {"about": "The atoms are those nearest the guest, in Å from it, with z along the fault's normal.", "cell_ang": [[12.021, -6.94, 0.0], [0.0, 13.88, 0.0], [0.0, 0.0, 32.739]], "at_a_height_of_-1.23_ang": ["Sc 0.000 0.000 0.000", "Se 0.000 0.000 2.561", "Se 2.090 1.207 -0.870", "Se 0.000 -2.413 -0.870", "Se -2.090 1.207 -0.869", "Zn 2.056 -3.520 0.014", "Zn 2.021 3.541 0.014", "Zn 4.077 -0.020 0.014", "Zn -2.056 -3.521 0.014", "Zn -2.021 3.541 0.014", "Zn -4.078 -0.021 0.014", "Zn 2.062 1.191 3.326", "Zn 0.000 -2.381 3.327", "Zn -2.062 1.191 3.326", "Zn 2.019 1.166 -3.372", "Zn -2.019 1.165 -3.371", "Zn 0.000 -2.332 -3.372"], "at_the_reference": ["Sc 0.000 0.000 0.000", "Se 0.000 0.000 2.562", "Se 2.091 1.208 -0.861", "Se 0.000 -2.415 -0.861", "Se -2.091 1.208 -0.861", "Zn 4.076 -0.024 0.018", "Zn 2.059 -3.518 0.018", "Zn 2.017 3.542 0.019", "Zn -2.059 -3.518 0.019", "Zn -4.076 -0.024 0.018", "Zn -2.018 3.544 0.019", "Zn -2.061 -1.190 3.325", "Zn 2.062 -1.190 3.325", "Zn 0.000 2.381 3.325", "Zn -2.019 1.165 -3.362", "Zn 2.019 1.166 -3.364", "Zn 0.000 -2.331 -3.364"]}, "run_times": ["r²SCAN relaxation of the perfect crystal, in the DFT code (2 atoms): 9 s on 8 vCPUs (AMD EPYC).", "r²SCAN relaxation of a fault, with single points of it and of the perfect crystal, in the DFT code, 2 runs (20 to 44 atoms): 309 to 900 s each on 16 vCPUs (Intel Xeon).", "a search of a guest's sites and forms on the learned potential PET-MAD (240 atoms): 100 s on 16 vCPUs (AMD EPYC).", "r²SCAN runs of the wide cell without a guest, in the DFT code, 2 runs (240 atoms): 140 to 770 s each on 16 vCPUs (AMD EPYC, Intel Xeon).", "r²SCAN relaxation and single point of a guest at one site, in the DFT code, 5 runs (240 atoms): 1,215 to 1,929 s each on 16 vCPUs (AMD EPYC, Intel Xeon).", "HSE06 single points on r²SCAN's structures, in the DFT code (240 atoms): 8,057 s on 32 vCPUs (Intel Xeon).", "PBEsol search for the perfect crystal's volume, in the DFT code (2 atoms): 4 s on 8 vCPUs (AMD EPYC).", "PBEsol single points on r²SCAN's structures, in the DFT code, 3 runs (240 atoms): 351 to 478 s each on 16 vCPUs (AMD EPYC, Intel Xeon, Intel Xeon 6975P-C)."]}